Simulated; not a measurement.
{"property": "nucleation of a metal on a surface: a small cluster, flat against heaped", "metal": "Co", "atoms": 6, "substrate": "Si(111), with one CH₃ on each top Si atom", "series": ["Co clusters on Si(111), with one CH₃ on each top Si atom, by the number of atoms", "Clusters of 6 atoms on Si(111), with one CH₃ on each top Si atom, by the metal", "Clusters of 6 Co atoms, by the substrate"], "slab": "The slab was cut from the bulk crystal, with 3 bilayers and an H-capped back. The lowest bilayer and its H are held. Its cell has 99 atoms. A cluster on top may be only metastable, and bindings can't be compared between metals here.", "method": "Plane-wave PAW DFT, with a dipole correction, a 2×2 k-mesh and 0.03 eV of Gaussian smearing, from which the energies are extrapolated to none. r²SCAN+rVV10 (cutoff 510 eV) chose the structures. PBEsol (510 eV) and rev-vdW-DF2 (510 eV) relaxed those again wherever they give a value, with no wider search. All are on r²SCAN+rVV10's lattice. HSE06+D3(BJ) (510 eV) gives single points on r²SCAN+rVV10's structures. In the DFT code each final energy had a search for lower electronic states with collinear spins, which doesn't try every magnetic order. There is no spin–orbit, zero-point or thermal term, and no vibrations were calculated. The free atom is in each method's lowest state, which needn't be the real atom's.", "search": "The learned potentials PET-MAD-S v1.6.0 and PET-OMat-S v1.0.0 (with D3) and a third one relaxed 594 random, grown and altered starts, some of them as deep as the lone adatom, and any that split or came within 4.3 Å of its periodic image was dropped. r²SCAN+rVV10 at 450 eV on a 1×1 k-mesh shifted off Γ began to relax 47 of their low structures, and went on with 26, of which 16 had the full settings. A potential also chose some of the relaxations' steps, but every structure here ends on DFT's own forces (at most 0.06 eV/Å, or 0.08 in the other relaxed methods). PBEsol's values for the flat cluster of 2 are from another structure, which another search had chosen, and which is 0.07 eV lower in that method. HSE06+D3(BJ)'s values for the flat cluster of 6 are from another structure, which another search had chosen, and which is 0.79 eV lower in that method. The lone adatom was relaxed from a structure that another search had found.", "definitions": "A cluster is heaped if an atom sits on top of others, or stands over 1.2 Å above one and clearly further from the slab, so an upright one counts. Any other is called flat, and can be tilted, puckered or even three-dimensional. Either may be a saddle. One under which a bond of the slab has parted counts apart, as reacted. Reactions, alloying and defects weren't searched for. But for their difference, the energies are of the lower of flat and heaped, and a positive binding is a gain.", "known_errors": "This method missed our own marks against measurements. In r²SCAN+rVV10, dimers' binding on metals had a median error of 47% (0.09 eV; always guessing the measured median gives 34%), too strong in 6 of 14, with the right sign in 10 of 11 changes over 0.1 eV. Lone atoms' binding, nearly all on metals, had a median error of 26% (0.53 eV; always guessing the measured median gives 15%), too strong in 21 of 26, with the right sign in 48 of 62 changes over 0.1 eV. Whether the flat cluster of six is the lower gave the observed wetting in 50 of 59 pairs, and wrongly said 'wets' in 9 and 'does not wet' in 0, while guessing that metals alone are wetted gets 50. No nitride, silica or passivated face was among these. A search of twice the effort from another seed, on 25 random pairs of this sort, ended over 0.1 eV lower for 8 of 129 structures and as much higher for 1 (by at most 1.2 eV, or 11% of that one's binding against free atoms). It found 6 forms that the first hadn't, and missed 3. With a denser mesh (and a metal one layer thicker) or a wider sheet, the binding per atom of 12 clusters of four against free atoms moved by at most 0.09 eV (2%). Heaped less flat moved by at most 0.11 eV (10% of its mean size), but for one case whose new search missed the lowest heap, by 2.0 eV.", "doubts": ["Some of these results are doubtful; see the notes after them."], "note": "Its flat form's atoms differ in height by 2.2 Å, so that form isn't a level layer.", "energies_eV": {"heaped less flat, for the whole cluster (positive if flat is lower)": {"r²SCAN+rVV10": -0.73, "PBEsol": -0.49, "rev-vdW-DF2": -0.49, "HSE06+D3(BJ)": -0.02}, "binding per atom, against lone adatoms": {"r²SCAN+rVV10": 0.89, "PBEsol": 1.05, "rev-vdW-DF2": 1.09, "HSE06+D3(BJ)": 0.42}, "binding of the last atom, against a lone adatom": {"r²SCAN+rVV10": 2.08, "PBEsol": 2.2, "rev-vdW-DF2": 2.29}, "energy per atom over the bulk metal": {"r²SCAN+rVV10": 0.73, "PBEsol": 0.13, "rev-vdW-DF2": 0.46}, "binding per atom, against free atoms": {"r²SCAN+rVV10": 4.17, "PBEsol": 5.69, "rev-vdW-DF2": 4.71, "HSE06+D3(BJ)": 2.7}, "binding against two clusters, of 4 and 2 atoms": {"r²SCAN+rVV10": 2.85, "PBEsol": 3.09, "rev-vdW-DF2": 3.26, "HSE06+D3(BJ)": 1.12}, "binding against two clusters, of 3 and 3 atoms": {"r²SCAN+rVV10": 3.13, "PBEsol": 3.44, "rev-vdW-DF2": 3.27}}, "agreement_on_the_sign": {"heaped less flat, for the whole cluster (positive if flat is lower)": "too close to tell, as a value is within 0.05 eV of zero", "binding per atom, against lone adatoms": "all 4 methods agree"}, "changes_of_form": ["The methods' values for the flat cluster are of unlike magnetic states, whose atoms' moments sum to 2.4 μB in r²SCAN+rVV10, 0.0 μB in PBEsol, 0.0 μB in rev-vdW-DF2 and 6.2 μB in HSE06+D3(BJ)."], "reacted_over_the_lowest_intact_in_r²SCAN+rVV10_eV": 1.1, "structures_in_r²SCAN+rVV10": {"surface_cell_ang": [[11.53, 0.0], [-5.77, 9.99]], "flat": {"shape": "planar", "raised_atoms": 0, "distances_between_neighbours_ang": [2.54, 2.61, 2.64, 2.65, 2.74, 2.85], "each_atom's_nearest_in_the_slab_ang": ["Si 2.29, Si 2.30, Si 2.31, Si 2.33, Si 2.33, Si 2.33", "Si 2.27, Si 2.29, Si 2.31, Si 2.32, Si 2.38, Si 2.39", "Si 2.28, Si 2.31, Si 2.32, Si 2.34, Si 2.35, Si 2.36", "Si 2.29, Si 2.29, Si 2.30, Si 2.30, Si 2.34, Si 2.41", "Si 2.26, Si 2.28, Si 2.30, Si 2.36, Si 2.37, Si 2.41", "Si 2.18, Si 2.29, Si 2.32, Si 2.32, Si 2.41, Si 2.45"], "heights_over_the_clean_slab's_highest_atom_but_H_ang": [-4.84, -3.7, -4.86, -2.66, -2.66, -3.75], "largest_move_of_a_slab_atom_but_H_ang": 1.45, "atoms'_Hirshfeld_moments_muB": [0.1, 0.7, 0.3, 0.1, 0.5, 0.8], "moment_of_the_cell_muB": 2.5, "work_function_eV": 3.59, "binding_within_the_cluster_lifted_off_and_frozen_eV": 8.51, "binding_of_that_frozen_cluster_to_the_slab_eV": 15.76, "distance_to_its_periodic_image_ang": 6.1, "atoms_from_its_middle_ang": ["Co 2.54 1.45 -1.09", "Co 0.67 0.03 0.05", "Co -1.21 1.48 -1.12", "Co 2.44 -1.63 1.09", "Co -1.29 -1.59 1.08", "Co -3.15 0.26 -0.01"], "nearest_slab_atoms_ang": ["Si -3.05 0.53 -2.17", "Si -3.18 -0.82 2.04", "Si 0.65 0.59 -2.15", "Si -1.25 -0.86 -1.07", "Si 0.66 2.68 -0.64", "Si -1.24 0.77 1.13", "Si 0.59 -0.82 2.17", "Si 2.58 -0.85 -1.06", "Si 0.61 -2.98 0.78", "Si 4.41 -0.79 1.93", "Si 2.61 0.70 1.11", "Si 4.44 0.53 -2.04", "Si -5.16 0.27 1.17", "Si 4.40 2.86 -0.99", "Si -3.15 2.77 -0.86", "Si -1.21 3.68 -2.01", "Si -5.10 -0.47 -1.22", "Si 4.36 -3.08 0.96", "Si -3.17 -3.10 1.00", "Si 2.45 3.73 -2.03", "Si 2.43 -3.95 1.99", "Si -1.24 -3.97 1.96"]}, "heaped": {"shape": "three-dimensional", "raised_atoms": 2, "distances_between_neighbours_ang": [2.47, 2.6, 2.6, 2.76, 2.76, 2.76, 2.76], "each_atom's_nearest_in_the_slab_ang": ["Si 2.24, Si 2.28, Si 2.30, Si 2.31, Si 2.33, Si 2.40", "Si 2.25, Si 2.26, Si 2.26, Si 2.30, Si 2.54, Si 2.55", "Si 2.27, Si 2.27, Si 2.28, Si 2.33, Si 2.41, Si 2.41", "Si 2.24, Si 2.28, Si 2.30, Si 2.32, Si 2.33, Si 2.40", "Si 2.27, Si 2.28, Si 2.31, Si 2.33, Si 2.37, Si 2.44", "Si 2.27, Si 2.29, Si 2.31, Si 2.33, Si 2.38, Si 2.44"], "heights_over_the_clean_slab's_highest_atom_but_H_ang": [-4.85, -3.57, -4.83, -4.85, -2.75, -2.75], "largest_move_of_a_slab_atom_but_H_ang": 1.33, "atoms'_Hirshfeld_moments_muB": [0.2, 0.9, 0.5, 0.1, 0.5, 0.5], "moment_of_the_cell_muB": 3.0, "work_function_eV": 3.56, "binding_within_the_cluster_lifted_off_and_frozen_eV": 8.82, "binding_of_that_frozen_cluster_to_the_slab_eV": 16.18, "distance_to_its_periodic_image_ang": 7.4, "atoms_from_its_middle_ang": ["Co -1.91 1.81 -0.91", "Co 0.00 0.58 0.36", "Co 0.00 -1.55 -0.89", "Co 1.91 1.81 -0.92", "Co -1.81 -1.33 1.18", "Co 1.81 -1.33 1.18"], "nearest_slab_atoms_ang": ["Si -1.97 -0.43 -0.89", "Si 1.97 -0.43 -0.89", "Si 0.00 -0.53 2.32", "Si 2.02 1.04 1.28", "Si -2.02 1.03 1.28", "Si 0.00 -3.81 -1.12", "Si 0.00 2.98 -0.47", "Si 3.78 0.91 -1.89", "Si -3.78 0.91 -1.89", "Si 0.00 0.76 -1.94", "Si 3.74 -0.48 2.13", "Si -3.75 -0.50 2.12", "Si -3.74 3.22 -0.82", "Si 3.74 3.22 -0.82", "Si 0.00 -2.79 1.07", "Si -1.89 -2.61 -1.96", "Si 1.89 -2.61 -1.96", "Si -3.77 -2.79 1.16", "Si 3.77 -2.78 1.16", "Si 1.82 4.10 -1.84", "Si -1.81 4.10 -1.85", "Si -1.88 -3.75 2.15", "Si 1.89 -3.75 2.15"]}, "reacted": {"shape": "three-dimensional", "distances_between_neighbours_ang": [2.52, 2.53, 2.54, 2.54, 2.6], "each_atom's_nearest_in_the_slab_ang": ["Si 2.16, Si 2.19, Si 2.19, Si 2.38, Si 2.42", "Si 2.24, Si 2.27, Si 2.28, Si 2.36, Si 2.41, Si 2.48", "Si 2.24, Si 2.30, Si 2.34, Si 2.35, Si 2.36, Si 2.39", "Si 2.16, Si 2.30, Si 2.33, Si 2.33, Si 2.37, Si 2.46", "Si 2.23, Si 2.27, Si 2.31, Si 2.32, Si 2.35, Si 2.42", "Si 2.19, Si 2.21, Si 2.36, Si 2.36, Si 2.37, Si 2.41"], "heights_over_the_clean_slab's_highest_atom_but_H_ang": [-2.62, -3.88, -2.58, -2.65, -3.68, -2.61], "slab_bonds_parted": {"Si–Si": 1}, "largest_move_of_a_slab_atom_but_H_ang": 1.38, "atoms'_Hirshfeld_moments_muB": [0.3, 1.1, 0.0, 0.5, -0.6, 0.1], "moment_of_the_cell_muB": 2.0, "highest_filled_and_lowest_empty_level_on_the_mesh_from_the_vacuum_eV": [-3.64, -3.49], "distance_to_its_periodic_image_ang": 5.9, "atoms_from_its_middle_ang": ["Co 0.99 -2.07 0.38", "Co -0.96 -0.90 -0.88", "Co -0.95 1.26 0.43", "Co -2.86 -2.04 0.35", "Co 0.93 2.52 -0.68", "Co 2.85 1.24 0.39"], "nearest_slab_atoms_ang": ["Si 2.89 -3.10 0.48", "Si -0.96 -3.07 0.42", "Si 4.77 0.20 0.44", "Si 0.96 0.11 0.18", "Si 0.95 2.09 1.51", "Si 0.06 -1.44 -2.80", "Si -0.25 0.98 -1.94", "Si 2.63 3.64 0.34", "Si -2.08 -2.59 -1.91", "Si -2.97 0.26 -0.01", "Si -3.07 -4.15 1.25", "Si 1.98 4.08 -2.04", "Si -5.00 -2.96 0.17", "Si -1.06 3.57 0.01", "Si 4.64 2.50 1.26", "Si -0.99 -0.85 1.48", "Si -4.73 -0.87 1.21", "Si 2.83 -0.89 1.44", "Si 0.92 -4.24 1.36", "Si -2.93 2.44 1.07", "Si 1.93 1.82 -2.77", "Si 1.93 -2.57 -1.87", "Si 3.84 0.71 -1.87"]}}, "states_in_HSE06+D3(BJ)": {"flat": {"moment_of_the_cell_muB": 6.0, "highest_filled_and_lowest_empty_level_on_the_mesh_from_the_vacuum_eV": [-3.26, -3.13]}, "heaped": {"moment_of_the_cell_muB": 6.0, "work_function_eV": 3.45}, "clean slab": {"band_edges_from_the_vacuum_on_a_3x3_mesh_through_Gamma_eV": [-4.23, -2.56]}, "D3's_part_of_heaped_less_flat_which_can_jump_with_coordination_eV": 0.14}, "lone_adatom": {"binding_against_the_free_atom_eV": {"r²SCAN+rVV10": 3.27, "PBEsol": 4.64, "rev-vdW-DF2": 3.62, "HSE06+D3(BJ)": 2.28}, "in_r²SCAN+rVV10": {"each_atom's_nearest_in_the_slab_ang": ["Si 2.32, Si 2.35, Si 2.40, Si 2.50, Si 2.56, Si 2.64"], "heights_over_the_clean_slab's_highest_atom_but_H_ang": [-4.41], "largest_move_of_a_slab_atom_but_H_ang": 0.08, "bader_charge_e": 0.06, "atoms'_Hirshfeld_moments_muB": [1.0], "moment_of_the_cell_muB": 1.0, "highest_filled_and_lowest_empty_level_on_the_mesh_from_the_vacuum_eV": [-3.24, -2.94]}}, "free_atom's_unpaired_electrons": {"r²SCAN+rVV10": 3.0, "PBEsol": 3.0, "rev-vdW-DF2": 3.0, "HSE06+D3(BJ)": 3.0}, "bulk_metal_cohesive_energy_eV": {"r²SCAN+rVV10": 4.89, "PBEsol": 5.82, "rev-vdW-DF2": 5.17}, "fcc_Co_over_the_hcp_that_is_the_reference_eV": {"r²SCAN+rVV10": -0.04, "PBEsol": 0.02, "rev-vdW-DF2": 0.02}, "clean_slab_in_r²SCAN+rVV10": {"band_edges_from_the_vacuum_on_a_3x3_mesh_through_Gamma_eV": [-3.96, -2.72]}, "other_runs": "Those of the lone adatom, the clean slab and the other references are in this pair's record of two atoms, and each smaller cluster's in its own.", "notes_on_the_results": {"doubts": ["The lone adatom lies 4.4 Å below the slab's highest atom but H, and so in the surface or a hollow of it.", "Under the flat cluster of 5, a slab atom over 4.5 Å away moved by 0.6 Å, so its energy may include a change of the surface itself.", "An atom of the flat cluster of 5 lies 4.8 Å below the slab's highest atom but H, and so in the surface or a hollow of it.", "Under the heaped cluster of 5, a slab atom over 4.5 Å away moved by 0.6 Å, so its energy may include a change of the surface itself.", "An atom of the heaped cluster of 5 lies 5.6 Å below the slab's highest atom but H, and so in the surface or a hollow of it.", "Under the flat cluster, a slab atom over 4.5 Å away moved by 1.3 Å, so its energy may include a change of the surface itself.", "An atom of the flat cluster lies 4.9 Å below the slab's highest atom but H, and so in the surface or a hollow of it.", "Under the heaped cluster, a slab atom over 4.5 Å away moved by 1.2 Å, so its energy may include a change of the surface itself.", "An atom of the heaped cluster lies 4.8 Å below the slab's highest atom but H, and so in the surface or a hollow of it.", "The cluster that the energies use lies wholly beneath the slab's top layer, so they say nothing of how the metal binds to this surface or wets it.", "With 6 Co a learned potential gave a lower structure that came too near its periodic image, such as an endless chain, so a larger cell may hold a lower and longer shape.", "The program questioned the state or energy of the heaped cluster in HSE06+D3(BJ) (changed_filling)."]}, "run_times": ["relaxations with a learned potential, and not DFT, 4 runs (105 atoms): 1 to 31 s each on one shared H100.", "search for a cluster's structures on the learned potential PET-MAD-S v1.6.0 (105 atoms): 1,128 s on 8 vCPUs (AMD EPYC).", "search for a cluster's structures on the learned potential PET-OMat-S v1.0.0 (105 atoms): 832 s on 8 vCPUs (AMD EPYC).", "r²SCAN+rVV10 points of a first look at a cluster (first steps chosen on PET-MAD-S v1.6.0, corrected to them), in the DFT code, 11 runs (105 atoms): 99 to 327 s each on 8 vCPUs (AMD EPYC, Intel Xeon).", "r²SCAN+rVV10 points of a first look at a cluster (first steps chosen on PET-OMat-S v1.0.0, corrected to them), in the DFT code, 12 runs (105 atoms): 114 to 377 s each on 8 vCPUs (AMD EPYC, Intel Xeon).", "r²SCAN+rVV10 points of a first look at a cluster, in the DFT code, 4 runs (105 atoms): 178 to 360 s each on 8 vCPUs (AMD EPYC).", "r²SCAN+rVV10 points that relax a cluster (first steps chosen on PET-OMat-S v1.0.0, corrected to them), in the DFT code, 9 runs (105 atoms): 141 to 1,817 s each on 8 vCPUs (AMD EPYC, Intel Xeon).", "r²SCAN+rVV10 points that relax a cluster, in the DFT code, 3 runs (105 atoms): 188 to 252 s each on 8 vCPUs (AMD EPYC).", "r²SCAN+rVV10 points that relax a cluster, with the search for lower states (first steps chosen on PET-OMat-S v1.0.0, corrected to them), in the DFT code, 5 runs (105 atoms): 1,031 to 2,878 s each on 16 vCPUs (AMD EPYC, Intel Xeon).", "r²SCAN+rVV10 points that relax a cluster, with the search for lower states, in the DFT code, 3 runs (105 atoms): 1,451 to 2,280 s each on 16 vCPUs (AMD EPYC).", "search for a cluster's structures at the lone adatom's depth, on the learned potential PET-MAD-S v1.6.0, 3 runs (105 atoms): 242 to 245 s each on 16 vCPUs (AMD EPYC).", "search for a cluster's structures at the lone adatom's depth, on the learned potential PET-OMat-S v1.0.0, 3 runs (105 atoms): 156 to 173 s each on 16 vCPUs (AMD EPYC, Intel Xeon).", "r²SCAN+rVV10 points that relax a cluster (first steps chosen on PET-MAD-S v1.6.0, corrected to them), in the DFT code, 4 runs (105 atoms): 50 to 294 s each on 8 vCPUs (AMD EPYC, Intel Xeon).", "r²SCAN+rVV10 points that relax a cluster, with the search for lower states (first steps chosen on PET-MAD-S v1.6.0, corrected to them), in the DFT code, 3 runs (105 atoms): 579 to 2,050 s each on 16 vCPUs (Intel Xeon).", "r²SCAN+rVV10 points of a first look at a cluster (first steps chosen on PET-MAD-S v1.6.0, corrected to them), in the DFT code, 10 runs (105 atoms): 19 to 34 s each on one H100.", "r²SCAN+rVV10 points of a first look at a cluster (first steps chosen on PET-OMat-S v1.0.0, corrected to them), in the DFT code, 10 runs (105 atoms): 17 to 47 s each on one H100.", "r²SCAN+rVV10 points that relax a cluster (first steps chosen on PET-MAD-S v1.6.0, corrected to them), in the DFT code, 5 runs (105 atoms): 22 to 30 s each on one H100.", "r²SCAN+rVV10 points that relax a cluster (first steps chosen on PET-OMat-S v1.0.0, corrected to them), in the DFT code, 5 runs (105 atoms): 27 to 36 s each on one H100.", "r²SCAN+rVV10 points that relax a cluster, with the search for lower states (first steps chosen on PET-MAD-S v1.6.0, corrected to them), in the DFT code, 5 runs (105 atoms): 41 to 114 s each on one H100.", "r²SCAN+rVV10 points that relax a cluster, with the search for lower states (first steps chosen on PET-OMat-S v1.0.0, corrected to them), in the DFT code (105 atoms): 53 s on one H100.", "PBEsol points that relax a cluster, with the search for lower states (first steps chosen on PET-MAD-S v1.6.0, corrected to them), in the DFT code, 2 runs (105 atoms): 46 to 48 s each on one H100.", "rev-vdW-DF2 points that relax a cluster, with the search for lower states (first steps chosen on PET-MAD-S v1.6.0, corrected to them), in the DFT code, 2 runs (105 atoms): 38 to 51 s each on one H100.", "HSE06+D3(BJ) single point of a cluster on its slab, with the search for lower states, in the DFT code, 2 runs (105 atoms): 162 to 214 s each on one H100.", "r²SCAN+rVV10 single points of a cluster lifted off its slab, with the search for lower states, in the DFT code, 2 runs (6 atoms): 40 to 60 s each on one H100."]}